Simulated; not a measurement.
{"series": "Substitutional Os at the prismatic ⟨a⟩ edge dislocation in hcp elements", "what_changes": "the host", "about": "These values are gathered from the members' own records, and the series may have further members that aren't given here. A pair of members is compared in the methods that have both. The methods disagree on it if two put it in opposite orders, each by more than any stated margin, and it's otherwise too close to tell if one is within that margin. Signs are counted likewise. A percentage is null where the mean size is within the margin. Agreement between methods doesn't show that they're right.", "quantities": [{"quantity": "the binding energy at the best place found, in eV (positive for attraction)", "methods_and_checks": ["Plane-wave PAW DFT, on periodic arrays of dislocations 1 to 4 nm apart. PBEsol relaxed the structures, or RPBE those of Fe, Co and Ni, and the other methods are single points. This kind of calculation narrowly missed its check against measurements. r²SCAN gave 9 of 13 bindings within a factor of 1.5 (median error 18%), while H in Al, N in Fe, O in Ta and Ag in Al were 36 to 70% too weak. Differences between like cases had 13 of 16 signs right, but a median error of 53%, where 50% was allowed. That covers only the hosts Al, Fe, Ni, Cu, Ag, Ta and W."], "members": [{"member": "Ti"}, {"member": "Co", "note": "Its record lists doubts.", "r²SCAN": 0.3}, {"member": "Zr"}, {"member": "Ru", "PBEsol": 0.05, "r²SCAN": 0.04, "RPBE": 0.02}]}]}